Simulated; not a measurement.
{"material": "R-3m PdCoO₂(0001) on Fm-3m ZrO₂(111)", "family": "metals on semiconductors and insulators", "design": {"substrate": "ZrO2 Fm-3m", "film": "PdCoO2", "fit": 1}, "method": "One abrupt interface between two stoichiometric slabs in vacuum, at 0 K, with the film strained to the substrate. Indices are on the axes of each space group's standard setting. Each crystal was relaxed beforehand in r²SCAN+rVV10 in VASP. The learned potential PET-MAD ranked its faces and endings, and with D3 chose the arrangement, and but for magnetic metals and some other magnets set the film's thinning and inner displacements and each slab's far face, which DFT holds as they are. r²SCAN+rVV10 in our DFT code (PAW, 480 eV, dipole correction) relaxed up to 6 Å on each side of the interface, and the same atoms of each slab alone, for up to three pairs of endings. The values are those of the pair with the highest work of separation less the cost of its two cuts, which is the potential's less what the bare slabs gain in DFT. Band edges are those of the unstrained bulk crystals in HSE06, plus any spin–orbit shift from r²SCAN in VASP, lined up by the atoms' potentials in each slab's middle, and followed to the interface along any field there.", "check_against_measurements": {"summary": "The barriers were compared with published measurements on 249 pairs, whatever face was measured and with a pair's two barriers related by its measured gap, and were 0.45 eV off for electrons and 0.53 for holes (root mean square), with the largest misses on wide gaps. Their differences between two substrates under one metal beat predicting none, though for electrons only narrowly without the gaps of over 5 eV, but those between two metals on one substrate didn't: they were 0.44 eV off against 0.38, though 70% of those measured at 0.2 eV or more had the right sign. The works were compared with those of 62 pairs, mostly from liquid drops on ceramics or glass and then raised by 28% (the median by which the solid metals' calculated surface energies exceed their liquids' measured surface tensions), and were 0.76 J/m² too high on average, most of all on nitrides, SiC and diamond, and their differences were worse than predicting none (1.04 against 0.54 J/m²). The dipole is unchecked. Where two metals' barriers were calculated to differ by 0.65 eV or more, the measured difference was typically a third of that, so a ranking of metals is the calculation's, and may not hold in real contacts. The 25 electron barriers that were calculated at 0.6 eV or less, with 1.5 eV or more for holes, were 0.5 eV too low on average. About a fifth of the library was added after this comparison: most of its magnets, ordered alloys and semimetals, every crystal of over 24 atoms, and those with Pr, Nd or a noble gas. Eleven electron barriers with those metals, seven of them Cr's, were then 0.77 eV off, or 0.43 without Cr on BN, which was 2.2 eV too low. Three more were stopped unfinished.", "properties": {"electron barrier": {"bar": "missed, with an error in a change of substrate of 0.63 eV, against a bar of 0.40 and 1.31 for predicting no change", "least_change_taken_as_resolved": "0.65 eV"}, "hole barrier": {"bar": "missed, with an error in a change of substrate of 0.80 eV, against a bar of 0.40 and 1.71 for predicting no change", "least_change_taken_as_resolved": "0.8 eV"}}, "failed": {"a barrier's change between two metals on one substrate": "an error of 0.44 eV, against a bar of 0.40 and 0.38 for predicting no change", "work of separation": "an error in a change of 1.04 J/m², against a bar of 0.45 and 0.54 for predicting no change"}}, "known_limit": "Against measurements of liquid metals on crystals with a gap, this method's works of separation did worse than predicting no change. They are those of ideal, clean faces, and can be many times the measured ones, above all on diamond, SiC and nitrides. Our DFT code often warns that a k-mesh, which is shifted off Γ, lacks the crystal's symmetry. For 107 bulk crystals with that warning, the HSE06 gaps were within 0.1 eV of VASP's. Its effect on the slabs is untested.", "warnings": ["Nothing tests how far the two crystals would react in time, or whether this interface could be grown. Other faces, endings or oxygen contents can give very different values."], "substrate": {"formula": "ZrO2", "space_group": "Fm-3m", "lattice_lengths_A": [5.081, 5.081, 5.081], "face": "(111)", "cells_in_the_ending": 1, "outer_planes_before_relaxing": "O, Zr at 0.7 Å, O at 1.5 Å, O at 2.9 Å", "on_the_relaxed_bare_face": "each element's outermost atom lies at a depth of 0.0 Å for O and 0.8 Å for Zr", "hse06_gap_eV": 5.0, "r2scan_rvv10_gap_without_spin_orbit_coupling_eV": 3.89, "spin_orbit_coupling_included": true, "bare_ionisation_energy_eV": 7.88, "bare_electron_affinity_eV": 2.88}, "film": {"formula": "PdCoO2", "space_group": "R-3m", "lattice_lengths_A": [2.817, 2.817, 17.74], "face": "(0001)", "cells_in_the_ending": 1, "outer_planes_before_relaxing": "Pd, O at 2.0 Å, Co at 3.0 Å", "on_the_relaxed_bare_face": "each element's outermost atom lies at a depth of 0.0 Å for Pd, 2.1 Å for O and 3.1 Å for Co", "note": "The lattice lengths are the unstrained crystal's, and the bare levels the strained film's.", "bare_work_function_eV": 4.79}, "fit": "7 cells of PdCoO₂(0001) on 4 of ZrO₂(111), with [5-4-10] along [10-1], in 44.7 Å² and 140 atoms; the film is strained by −3.6% and −3.6% in the plane and +1.7% along its normal", "values": {"electron_barrier_eV": 1.89, "hole_barrier_eV": 3.11, "work_of_separation_J_per_m2": 2.18, "shortest_distance_across_A": 2.02, "interface_dipole_eV": 0.01}, "standard_errors": {}, "definitions": {"electron_barrier_eV": "The substrate's conduction edge less the Fermi level.", "hole_barrier_eV": "The Fermi level less the substrate's valence edge.", "work_of_separation_J_per_m2": "The energy to part the interface into two relaxed slabs, with the film still strained.", "shortest_distance_across_A": "The shortest distance between an atom of the substrate and one of the film.", "interface_dipole_eV": "How far joining raises the film's levels against the substrate's, from where a common vacuum level puts them."}, "search": ["the learned potential PET-MAD, with D3's dispersion, relaxed 32 placings of 2 pairs of endings, and has a work of separation of 2.25 J/m² for this one", "ZrO₂ ends, before relaxing and in one cell of its face, in O, Zr at 0.7 Å, O at 1.5 Å, O at 2.9 Å", "PdCoO₂ ends, before relaxing and in one cell of its face, in Pd, O at 2.0 Å, Co at 3.0 Å"], "other_endings": [], "bonding": "shortest distance across 2.02 Å (Pd–O, the film's atom first); contacts within 1.17 times their covalent radii and 0.7 Å of both atoms' shortest: Pd–O 8.9 per nm² at 2.02–2.27 Å, Pd–Zr 6.7 per nm² at 2.52–3.27 Å", "structure": {"cell_A": [[7.185, 0.0, 0.0], [-3.593, 6.223, 0.0], [0.0, 0.0, 44.8]], "symbols": "O Zr O O Zr O O Zr O O Zr O O Zr O O Zr O O Zr O O Zr O O Zr O O Zr O O Zr O O Zr O O Zr O O Zr O O Zr O O Zr O O Zr O O Zr O O Zr O O Zr O O Zr O O Zr O O Zr O O Zr O O Zr O O Zr O O Zr O O Zr O O Co O Pd O Co O Pd O Co O Pd O Co O Pd O Co O Pd O Co O Pd O Co O Pd O Co O Pd O Co O Pd O Co O Pd O Co O Pd O Co O Pd O Co O Pd O Co O Pd", "substrate_atoms": 84, "positions_from_the_learned_potential_A": [[0.0, 2.07, 6.87], [3.59, 6.21, 7.66], [1.8, 1.04, 8.4], [3.59, 6.22, 9.81], [1.79, 1.03, 10.56], [0.0, 2.07, 11.28], [1.8, 1.04, 12.75], [0.0, 2.07, 13.49], [-0.0, 0.0, 14.22], [0.0, 2.07, 15.69], [-0.0, 0.0, 16.42], [1.8, 1.04, 17.15], [-0.0, 0.0, 18.62], [1.8, 1.04, 19.35], [0.0, 2.07, 20.09], [1.72, 1.04, 21.61], [-0.02, 2.06, 22.24], [3.54, 6.1, 23.11], [0.03, 2.11, 24.33], [3.58, 6.22, 25.16], [1.56, 1.1, 26.04], [-1.79, 5.19, 6.87], [5.39, 3.1, 7.66], [0.0, 4.15, 8.4], [5.39, 3.11, 9.81], [-0.0, 4.15, 10.56], [-1.8, 5.18, 11.28], [-0.0, 4.15, 12.75], [-1.8, 5.19, 13.49], [5.39, 3.11, 14.22], [-1.8, 5.19, 15.69], [-1.8, 3.11, 16.42], [-0.0, 4.15, 17.15], [-1.8, 3.11, 18.62], [-0.0, 4.15, 19.35], [-1.8, 5.19, 20.09], [-0.02, 4.09, 21.62], [-1.8, 5.18, 22.28], [5.25, 3.12, 23.09], [-1.64, 5.25, 24.49], [5.36, 3.11, 25.17], [-0.13, 3.83, 26.11], [3.6, 2.07, 6.87], [-0.0, 6.21, 7.66], [5.39, 1.04, 8.4], [0.0, 6.22, 9.81], [5.38, 1.03, 10.56], [3.59, 2.07, 11.28], [5.39, 1.04, 12.75], [3.59, 2.07, 13.49], [3.59, 0.0, 14.22], [3.59, 2.07, 15.69], [3.59, 0.0, 16.42], [5.39, 1.04, 17.15], [3.59, 0.0, 18.62], [5.39, 1.04, 19.35], [3.59, 2.07, 20.09], [5.46, 1.07, 21.57], [3.58, 2.06, 22.25], [3.63, 0.04, 22.9], [3.53, 1.97, 24.65], [3.58, 0.01, 25.34], [5.56, 1.07, 26.0], [1.8, 5.19, 6.87], [1.79, 3.1, 7.66], [3.59, 4.15, 8.4], [1.8, 3.11, 9.81], [3.59, 4.15, 10.56], [1.8, 5.18, 11.28], [3.59, 4.15, 12.75], [1.8, 5.19, 13.49], [1.8, 3.11, 14.22], [1.8, 5.19, 15.69], [1.8, 3.11, 16.42], [3.59, 4.15, 17.15], [1.8, 3.11, 18.62], [3.59, 4.15, 19.35], [1.8, 5.19, 20.09], [3.61, 4.17, 21.5], [1.77, 5.17, 22.27], [1.93, 3.17, 23.07], [1.62, 5.15, 24.61], [1.74, 3.08, 25.21], [3.7, 4.25, 25.95], [0.26, 0.25, 37.93], [-2.82, 4.99, 37.02], [4.88, 3.51, 35.99], [4.88, 3.5, 34.02], [4.88, 3.49, 32.03], [0.26, 0.24, 31.01], [-2.8, 4.99, 30.0], [4.31, 4.91, 27.95], [5.39, 2.03, 37.93], [5.91, 0.54, 37.02], [2.83, 5.29, 35.99], [2.83, 5.28, 34.02], [2.85, 5.29, 32.03], [5.39, 2.01, 31.02], [5.91, 0.53, 30.01], [5.87, 0.66, 27.99], [1.29, 5.58, 37.93], [1.8, 4.1, 37.02], [2.32, 2.62, 35.99], [2.32, 2.62, 34.02], [2.31, 2.63, 32.04], [1.29, 5.58, 31.04], [1.8, 4.1, 30.07], [1.83, 4.14, 27.96], [3.34, 3.8, 37.93], [3.86, 2.32, 37.02], [4.37, 0.84, 35.99], [4.37, 0.84, 34.02], [4.37, 0.84, 32.04], [3.34, 3.8, 31.03], [3.85, 2.31, 30.05], [3.85, 2.34, 27.95], [2.83, 1.14, 37.93], [-0.25, 5.88, 37.02], [0.26, 4.4, 35.99], [0.26, 4.39, 34.02], [0.26, 4.39, 32.04], [2.83, 1.13, 31.04], [-0.25, 5.88, 30.09], [-0.23, 5.94, 27.93], [-1.28, 4.69, 37.93], [-0.76, 3.21, 37.02], [-0.25, 1.73, 35.99], [-0.25, 1.73, 34.02], [-0.25, 1.72, 32.03], [-1.28, 4.69, 31.04], [-0.77, 3.21, 30.03], [-0.63, 3.34, 28.03], [0.78, 2.92, 37.93], [1.29, 1.43, 37.02], [-1.79, 6.17, 35.99], [-1.79, 6.17, 34.02], [-1.8, 6.17, 32.03], [0.77, 2.91, 31.03], [1.29, 1.44, 30.02], [1.32, 1.36, 28.02]], "relaxed_positions_A": [[0.0, 2.07, 6.87], [3.59, 6.21, 7.66], [1.8, 1.04, 8.4], [3.59, 6.22, 9.81], [1.79, 1.03, 10.56], [0.0, 2.07, 11.28], [1.8, 1.04, 12.75], [0.0, 2.07, 13.49], [0.0, 0.0, 14.22], [0.0, 2.07, 15.69], [0.0, 0.0, 16.42], [1.8, 1.04, 17.15], [0.0, 0.0, 18.62], [1.8, 1.04, 19.35], [0.0, 2.07, 20.09], [1.69, 1.06, 21.6], [-0.01, 2.06, 22.26], [3.55, 6.07, 23.12], [0.03, 2.09, 24.34], [3.59, 6.23, 25.18], [1.53, 1.13, 26.12], [-1.79, 5.19, 6.87], [5.39, 3.1, 7.66], [0.0, 4.15, 8.4], [5.39, 3.11, 9.81], [-0.0, 4.15, 10.56], [-1.8, 5.18, 11.28], [0.0, 4.15, 12.75], [-1.8, 5.19, 13.49], [5.39, 3.11, 14.22], [-1.8, 5.19, 15.69], [-1.8, 3.11, 16.42], [0.0, 4.15, 17.15], [-1.8, 3.11, 18.62], [0.0, 4.15, 19.35], [-1.8, 5.19, 20.09], [-0.03, 4.05, 21.61], [-1.79, 5.19, 22.3], [5.23, 3.14, 23.12], [-1.61, 5.28, 24.5], [5.36, 3.06, 25.19], [-0.16, 3.8, 26.14], [3.6, 2.07, 6.87], [-0.0, 6.21, 7.66], [5.39, 1.04, 8.4], [0.0, 6.22, 9.81], [5.38, 1.03, 10.56], [3.59, 2.07, 11.28], [5.39, 1.04, 12.75], [3.59, 2.07, 13.49], [3.59, 0.0, 14.22], [3.59, 2.07, 15.69], [3.59, 0.0, 16.42], [5.39, 1.04, 17.15], [3.59, 0.0, 18.62], [5.39, 1.04, 19.35], [3.59, 2.07, 20.09], [5.48, 1.09, 21.57], [3.57, 2.06, 22.29], [3.62, 0.02, 22.75], [3.53, 1.9, 24.64], [3.57, -0.02, 25.49], [5.58, 1.06, 26.06], [1.8, 5.19, 6.87], [1.79, 3.1, 7.66], [3.59, 4.15, 8.4], [1.8, 3.11, 9.81], [3.59, 4.15, 10.56], [1.8, 5.18, 11.28], [3.59, 4.15, 12.75], [1.8, 5.19, 13.49], [1.8, 3.11, 14.22], [1.8, 5.19, 15.69], [1.8, 3.11, 16.42], [3.59, 4.15, 17.15], [1.8, 3.11, 18.62], [3.59, 4.15, 19.35], [1.8, 5.19, 20.09], [3.61, 4.16, 21.48], [1.77, 5.17, 22.3], [1.95, 3.19, 23.09], [1.58, 5.18, 24.61], [1.75, 3.11, 25.28], [3.72, 4.24, 25.92], [0.27, 0.27, 38.04], [-2.81, 5.01, 37.13], [4.89, 3.53, 36.1], [4.89, 3.53, 34.13], [4.9, 3.51, 32.13], [0.28, 0.27, 31.1], [-2.8, 5.01, 30.09], [4.32, 4.92, 28.01], [5.41, 2.05, 38.04], [5.92, 0.57, 37.13], [2.84, 5.31, 36.1], [2.84, 5.31, 34.13], [2.86, 5.31, 32.13], [5.41, 2.04, 31.11], [5.92, 0.55, 30.09], [5.89, 0.68, 28.07], [1.3, 5.61, 38.04], [1.81, 4.12, 37.13], [2.33, 2.64, 36.1], [2.33, 2.64, 34.13], [2.32, 2.65, 32.13], [1.3, 5.6, 31.14], [1.81, 4.12, 30.15], [1.84, 4.14, 27.93], [3.35, 3.83, 38.04], [3.87, 2.35, 37.13], [4.38, 0.86, 36.1], [4.38, 0.86, 34.13], [4.38, 0.87, 32.14], [3.35, 3.82, 31.12], [3.86, 2.34, 30.15], [3.86, 2.36, 28.02], [2.84, 1.16, 38.04], [-0.24, 5.9, 37.13], [0.27, 4.42, 36.1], [0.27, 4.42, 34.13], [0.27, 4.41, 32.14], [2.84, 1.15, 31.14], [-0.24, 5.9, 30.17], [-0.2, 5.97, 28.0], [-1.27, 4.72, 38.04], [-0.75, 3.23, 37.13], [-0.24, 1.75, 36.1], [-0.24, 1.75, 34.13], [-0.24, 1.74, 32.12], [-1.27, 4.71, 31.13], [-0.76, 3.23, 30.11], [-0.63, 3.37, 28.1], [0.79, 2.94, 38.04], [1.3, 1.46, 37.13], [-1.78, 6.2, 36.1], [-1.78, 6.19, 34.13], [-1.79, 6.19, 32.13], [0.79, 2.94, 31.12], [1.31, 1.46, 30.11], [1.34, 1.38, 28.11]], "largest_force_eV_per_A": 0.055}, "run_times": ["structure search with the learned potential PET-MAD and D3 (140 atoms): 300 s on 16 vCPUs (AMD EPYC).", "r²SCAN+rVV10 potentials and edges of a bulk crystal in our DFT code (3 atoms): 3 s on 16 vCPUs (AMD EPYC).", "HSE06 band edges of a bulk crystal in our DFT code (3 atoms): 7 s on 16 vCPUs (Intel Xeon).", "r²SCAN+rVV10 relaxation of a slab in our DFT code, 3 runs (56 to 140 atoms): 79 to 789 s each on 16 vCPUs (AMD EPYC).", "r²SCAN+rVV10 single point of a slab in our DFT code, 3 runs (56 to 140 atoms): 67 to 442 s each on 16 vCPUs (AMD EPYC)."]}